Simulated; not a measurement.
{"reaction": "Pt(CH3)2(CO) + HI → PtH(CH3)2I(CO)", "what": "Oxidative addition in the gas: the metal inserts into the I–H bond of HI.", "about": "One reaction of two uncharged molecules in the gas. The first is a precursor for atomic layer or chemical vapour deposition, a fragment of one or the product of its earlier exchanges, and the other a co-reactant, etchant, by-product or radical that it may meet. Such reactions run where doses overlap, and are only analogues of those on a surface. The reaction was listed by rule, so the same pair may react faster in another way, and its molecules may never have been made. Each is taken as a monomer, though some, such as BH3 and many of Al's, dimerise. Formulas show which atoms are joined, and no multiple bonds.", "method": {"program": "PySCF 2.15.1, in Gaussian basis sets with density fitting. Elements beyond Kr have scalar-relativistic core potentials, and lighter ones no relativity.", "search": "The learned potential OrbMol-v2 searched each molecule's shapes, conformers and spins. It sought the path from random guesses with the bonds half made, and by drawing the free molecules together, and followed each saddle down on both sides. Isomers of one complex are taken to interconvert freely.", "structures": "The lowest few forms of each molecule and the lowest path's saddles were relaxed in ωB97X-D3(BJ), in def2-TZVP with def2-SVP on C and H. So were that path's intermediates, and the reactants' complex and the deepest one where the potential binds them by over 34 kJ/mol, in one whole spin. That functional also gave the harmonic vibrations (by finite differences), the dipoles, the Mayer bond orders and the Hirshfeld charges, whose free atoms are spherical, spin-restricted Hartree–Fock ones.", "energies": "Single points on those structures in def2-TZVPD, with no counterpoise correction. ωB97M-V is the main method, and each molecule has the spin that is lowest in it. Open shells are unrestricted, and so is a singlet saddle, pair's complex or molecule with a partly filled d shell, where ωB97X-D3(BJ) finds that lower. Those states were tested for stability only in that functional, from which the others start. The d⁰ molecules of Cr, Ru and Os were tested too, unless a doubt says otherwise, but are taken as open shells only where all four functionals prefer that by 8 kJ/mol or more, since exact exchange favours it. Other singlet molecules are restricted and untested. r²SCAN has no exact exchange, and usually puts barriers too low. Spin–orbit coupling is left out, but for the levels of free O, OH and halogen atoms, which are from separate first-order PBE0 runs in our DFT code.", "CCSD(T)": "On restricted Hartree–Fock orbitals with a frozen core, in def2-TZVPP, plus MP2's change on going to def2-QZVPP. It isn't extrapolated to a complete basis. Transition metals' outer s and p shells, and the d shells of Ga to Br and In to I, are correlated in these valence bases with no counterpoise correction, which overbinds their saddles and complexes (by up to 26 kJ/mol, or 39%, in a few tests in MP2).", "thermal_terms": "Ideal gases at 1 bar, of rigid rotors with unscaled harmonic vibrations, each in one conformer. The entropy of modes under about 100 cm⁻¹ is damped by Grimme's formula. All the methods share these terms.", "rates": "Transition-state theory from the free reactants over each saddle, with Eckart's tunnelling. That is in series with their meeting, as hard spheres 5 Å across, and with the products' parting, by detailed balance with such a meeting (or for a single product, with its falling apart at kT/h). They're forward rates, in the limit of high pressure, with any complex in a steady state. An error of 10 kJ/mol changes one eightfold at 300 °C. The shared entropies' error can be tenfold too, and isn't in the spread."}, "known_errors": ["Against measurements on small molecules, ωB97M-V missed three of our five marks. Its reaction enthalpies are off by 7 kJ/mol on average (8%) in 27 cases with no transition metal, which passed, and by 20 (24%) in 14 with one, which missed. Its 16 rates of abstraction are off threefold on average, which passed. Its 12 other rates are off twentyfold, and their changes between like cases by 106%, which missed. The worst are its only two of transition metals: Ti(NMe2)4 with NH3 is ten million times too slow, for no known reason, and Fe(CO)4 with H2, which changes spin, 20,000 times too fast. Its 20 activation energies are off by 7 kJ/mol (42%), which missed. In that order CCSD(T), which lacks that Ti case, is off by 6%, 16%, elevenfold, eightfold and 21%. Four more cases have no calculated rate. Nearly all the rates are of silanes and germanes, and none is of Mo, W, Ru, Rh or Ir, nor of an exchange between centres, a silylation, an addition to an oxo or a transfer of O.", "In 47 random cases with a rate, most of them small, a separate search from other random starts gave one over ten times higher in 1 (2%), by 300,000 times, and over ten times lower in 2.", "DFT refines only the potential's lowest saddle for a stage, unless that fails. "], "molecules": {"Pt(CH3)2(CO)": {"spin": "singlet", "charges_e": ["Pt +0.26"], "dipole_D": 0.63, "symmetry_number": 1}, "HI": {"spin": "singlet", "reacting_bonds": ["I–H 1.61 Å, order 0.99"], "charges_e": ["I -0.06"], "dipole_D": 0.51, "symmetry_number": 1}, "PtH(CH3)2I(CO)": {"spin": "singlet", "reacting_bonds": ["Pt–I 2.62 Å, order 0.74", "Pt–H 1.53 Å, order 0.82"], "charges_e": ["Pt +0.37"], "dipole_D": 4.35, "symmetry_number": 1}}, "the_parted_bond_in_the_product": "I–H 3.94 Å, order 0.07", "reaction_enthalpy_at_298_K_kJ_mol": {"ωB97M-V": -78.6, "PW6B95-D3(BJ)": -71.4, "PBE0-D3(BJ)": -80.9, "r²SCAN-D4": -84.7, "CCSD(T)": -89.0, "range": "17.6 kJ/mol, 22% of their mean size", "signs": "agree"}, "of_which_zero_point_kJ_mol": 13.6, "reaction_entropy_at_298_K_J_mol_K": -145.4, "ωB97M-V_reaction_free_energy_at_1_bar_kJ_mol": {"100 °C": -24.1, "200 °C": -9.3, "300 °C": 5.5, "400 °C": 20.2}, "paths": [{"whole_spin": "singlet", "tries": 192, "path": "The lowest found. A lower one may exist.", "stages": [{"no_barrier": "On the potential the free reactants can fall together into an intermediate with both the old and the new bonds with no barrier. ωB97X-D3(BJ) single points at 21 places on that approach, from +2 to -84 kJ/mol over those molecules in their lowest spins, show none over 4 kJ/mol, though one between two of them wouldn't show, and that functional and basis tend to bind more than ωB97M-V does."}, {"no_saddle_in_DFT": "The potential has one between an intermediate with both the old and the new bonds and the product. DFT converged no saddle from it.", "electronic_energy_of_the_potentials_saddle_over_the_free_reactants_kJ_mol": {"ωB97M-V": -59.2, "PW6B95-D3(BJ)": -63.0, "PBE0-D3(BJ)": -71.7, "r²SCAN-D4": -77.5, "range": "18.3 kJ/mol, 27% of their mean size", "signs": "agree"}}], "lowest_complexes_found": [{"what": "the reactants' complex", "enthalpy_over_the_free_reactants_at_298_K_kJ_mol": {"ωB97M-V": -57.8, "PW6B95-D3(BJ)": -53.6, "PBE0-D3(BJ)": -59.9, "r²SCAN-D4": -54.7, "range": "6.3 kJ/mol, 11% of their mean size", "signs": "agree"}, "entropy_at_298_K_J_mol_K": -144.7, "parting": ["I–H 1.61 Å, order 0.96"], "forming": ["Pt–I 2.67 Å, order 0.39", "Pt–H 3.30 Å, order 0.00"], "charge_on_the_first_reactants_atoms_e": -0.2}]}], "rates": {"no_saddle": "The methods enter only by the reaction's free energy, so their agreement says nothing of the rate's error.", "°C": [100, 200, 300, 400], "log10_rate_constant_cm3_per_molecule_and_s": {"hard spheres": [-9.6, -9.6, -9.5, -9.5]}, "ωB97M-V_log10_chance_per_collision": [0.0, 0.0, 0.0, 0.0], "ωB97M-V_limited_at_300_°C_by": "the reactants' meeting, so this is only a ceiling, and the need to line up can make the real rate far lower"}, "doubts": ["A single product has to lose its energy in collisions, so at a reactor's low pressure the rate can be far lower, or the product may fall apart in another way.", "Some of these results are doubtful; see the notes after them."], "notes_on_the_results": {"doubts": ["In ωB97X-D3(BJ) PtH(CH3)2I(CO) has a singlet form at least 103 kJ/mol lower, in which a new C–H bond has formed, so it may not last.", "A stage of the singlet path has no saddle in DFT, and its rate takes that stage to be no bottleneck."]}, "run_times": ["search over shapes, conformers and spins, with the learned potential OrbMol-v2, 3 runs (2 to 13 atoms): 7 to 91 s each on 4 vCPUs (AMD EPYC, Intel Xeon).", "ωB97X-D3(BJ) relaxations and vibrations, and single points in four functionals, in PySCF, 2 runs (11 to 13 atoms): 239 to 810 s each on 8 vCPUs (AMD EPYC, Intel Xeon).", "ωB97X-D3(BJ) relaxations and vibrations, and single points in four functionals, in PySCF (2 atoms): 11 s on 4 vCPUs (AMD EPYC).", "search for a reaction's path, with the learned potential OrbMol-v2, 2 runs (13 atoms): 178 to 460 s each on 16 vCPUs (AMD EPYC, Intel Xeon).", "ωB97X-D3(BJ) single points along a path, in PySCF (13 atoms): 335 s on 8 vCPUs (AMD EPYC).", "ωB97X-D3(BJ) saddle search and vibrations, and single points in four functionals, in PySCF (13 atoms): 6,376 s on 8 vCPUs (Intel Xeon).", "ωB97X-D3(BJ) relaxation of a complex, its vibrations, and single points in four functionals, in PySCF, 2 runs (13 atoms): 768 to 813 s each on 8 vCPUs (AMD EPYC, Intel Xeon).", "CCSD(T) in a triple-zeta basis, and MP2 in that and a quadruple-zeta one, in PySCF, 2 runs (11 to 13 atoms): 671 to 1,868 s each on 16 vCPUs (AMD EPYC).", "CCSD(T) in a triple-zeta basis, and MP2 in that and a quadruple-zeta one, in PySCF (2 atoms): 5 s on 4 vCPUs (AMD EPYC)."]}